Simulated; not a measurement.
{"formula": "Cs2Ba(O2)2", "space_group": "I-42d", "property": "Bader charges", "method": {"name": "r²SCAN, with Bader's analysis of the density", "program": "our DFT code", "known_error": "In our tests on over 100 crystals, our DFT code's and VASP's mean charges of an element differed by 0.01 e in the median, and by about 0.3 e at most, in perchlorates, where our DFT code's match a calculation with all the electrons."}, "notes": ["A Bader charge is not an oxidation state: in a salt it's usually smaller, and in an alloy it also counts how the atoms share the space.", "Our own script averages the atoms' charges, and gives any maximum of the density on a bond between two like atoms of a non-metal or metalloid to those atoms.", "The remaining notes are on the crystal's structure and ground state.", "The gap in r²SCAN is typically 20 to 30% too narrow, by our tests."], "values": {"mean_charges_e": {"Cs": 0.83, "Ba": 1.54, "O": -0.8}, "mean_basin_volumes_Å3": {"Cs": 35.9, "Ba": 24.3, "O": 15.6}}, "structure": {"cell": {"a": 9.435, "c": 7.206}, "sites": [["Cs", "8d", 0.3533, 0.25, 0.125], ["Ba", "4a", 0, 0, 0], ["O", "16e", 0.0556, 0.2211, 0.222]], "relaxed_in": "r²SCAN", "starting_structure": "a guess, made by putting other elements into another crystal's structure, and relaxing or resizing it with learned potentials"}, "ground_state": {"method": "r²SCAN", "program": "our DFT code", "energy_above_hull_meV_per_atom": 0, "magnetic_order": "none"}, "run_times": {"this_property": ["Our DFT code, r²SCAN single point with Bader charges (14 atoms, 5×5×5 k-mesh): 14 s on 4 vCPUs (AMD EPYC)."]}}